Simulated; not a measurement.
{"property": "nucleation of a metal on a surface: a small cluster, flat against heaped", "metal": "Bi", "atoms": 6, "substrate": "W(110), with half a layer of O in threefold hollows (2×1)", "series": ["Bi clusters on W(110), with half a layer of O in threefold hollows (2×1), by the number of atoms", "Clusters of 6 atoms on W(110), with half a layer of O in threefold hollows (2×1), by the metal", "Clusters of 6 Bi atoms, by the substrate"], "slab": "The slab was cut from the bulk crystal, with 4 atomic layers. The lowest 2 are held at the bulk's places. Its cell has 72 atoms.", "method": "Plane-wave PAW DFT, with a dipole correction, a 3×3 k-mesh and 0.15 eV of Gaussian smearing, from which the energies are extrapolated to none. r²SCAN+rVV10 (cutoff 570 eV) chose the structures. RPBE (510 eV) and PBEsol (510 eV) relaxed those again wherever they give a value, with no wider search. All are on r²SCAN+rVV10's lattice. In the DFT code each final energy had a search for lower electronic states with collinear spins, which doesn't try every magnetic order. There is no spin–orbit, zero-point or thermal term, and no vibrations were calculated. The free atom is in each method's lowest state, which needn't be the real atom's.", "search": "The learned potentials PET-MAD-S v1.6.0 and PET-OMat-S v1.0.0 (with D3) and a third one relaxed 570 random, grown and altered starts, and any that split or came within 4.3 Å of its periodic image was dropped. r²SCAN+rVV10 at 450 eV on a 2×2 k-mesh shifted off Γ began to relax 23 of their low structures, and went on with 7, of which 4 had the full settings. A potential also chose some of the relaxations' steps, but every structure here ends on DFT's own forces (at most 0.06 eV/Å, or 0.08 in the other relaxed methods).", "definitions": "A cluster is heaped if an atom sits on top of others, or stands over 1.2 Å above one and clearly further from the slab, so an upright one counts. Any other is called flat, and can be tilted, puckered or even three-dimensional. Either may be a saddle. One under which a bond of the slab has parted counts apart, as reacted. Reactions, alloying and defects weren't searched for. But for their difference, the energies are of the lower of flat and heaped, and a positive binding is a gain.", "known_errors": "This method missed our own marks against measurements. In r²SCAN+rVV10, dimers' binding on metals had a median error of 47% (0.09 eV; always guessing the measured median gives 34%), too strong in 6 of 14, with the right sign in 10 of 11 changes over 0.1 eV. Lone atoms' binding, nearly all on metals, had a median error of 26% (0.53 eV; always guessing the measured median gives 15%), too strong in 21 of 26, with the right sign in 48 of 62 changes over 0.1 eV. Whether the flat cluster of six is the lower gave the observed wetting in 50 of 59 pairs, and wrongly said 'wets' in 9 and 'does not wet' in 0, while guessing that metals alone are wetted gets 50. No nitride, silica or passivated face was among these. A search of twice the effort from another seed, on 25 random pairs of this sort, ended over 0.1 eV lower for 8 of 129 structures and as much higher for 1 (by at most 1.2 eV, or 11% of that one's binding against free atoms). It found 6 forms that the first hadn't, and missed 3. With a denser mesh (and a metal one layer thicker) or a wider sheet, the binding per atom of 12 clusters of four against free atoms moved by at most 0.09 eV (2%). Heaped less flat moved by at most 0.11 eV (10% of its mean size), but for one case whose new search missed the lowest heap, by 2.0 eV.", "doubts": ["Some of these results are doubtful; see the notes after them."], "note": "Its flat form's atoms differ in height by 1.5 Å, so that form isn't a level layer.", "energies_eV": {"heaped less flat, for the whole cluster (positive if flat is lower)": {"r²SCAN+rVV10": 0.14, "RPBE": 0.11, "PBEsol": 0.2}, "binding per atom, against lone adatoms": {"r²SCAN+rVV10": -0.16, "RPBE": -0.16, "PBEsol": -0.18}, "binding of the last atom, against a lone adatom": {"r²SCAN+rVV10": 0.04, "RPBE": -0.07, "PBEsol": 0.06}, "binding per atom, against free atoms": {"r²SCAN+rVV10": 2.84, "RPBE": 2.17, "PBEsol": 3.17}, "binding against two clusters, of 4 and 2 atoms": {"r²SCAN+rVV10": 0.03, "RPBE": -0.1, "PBEsol": 0.02}, "binding against two clusters, of 3 and 3 atoms": {"r²SCAN+rVV10": -0.73, "RPBE": -0.65, "PBEsol": -0.91}}, "agreement_on_the_sign": {"heaped less flat, for the whole cluster (positive if flat is lower)": "all 3 methods agree", "binding per atom, against lone adatoms": "all 3 methods agree"}, "structures_in_r²SCAN+rVV10": {"surface_cell_ang": [[10.95, 0.0], [-3.65, 10.32]], "flat": {"shape": "three-dimensional", "raised_atoms": 0, "distances_between_neighbours_ang": [3.0, 3.05, 3.09, 3.16, 3.27, 3.3, 3.4], "each_atom's_nearest_in_the_slab_ang": ["O 2.63", "W 2.93, W 3.03, O 3.12, O 3.22, W 3.26, O 3.31", "W 2.99, O 3.02, W 3.15, W 3.20, O 3.21, O 3.39", "W 2.93, O 2.93, W 3.21", "W 3.02, W 3.05, W 3.11, O 3.19, O 3.28", "W 2.80, W 2.92, O 2.95, W 3.00"], "heights_over_the_clean_slab's_highest_atom_but_H_ang": [2.65, 1.48, 1.49, 1.57, 1.37, 1.17], "largest_move_of_a_slab_atom_but_H_ang": 0.17, "bader_charge_e": 0.5, "atoms'_Hirshfeld_moments_muB": [0.0, 0.0, 0.0, 0.0, 0.0, 0.0], "moment_of_the_cell_muB": 0.0, "work_function_eV": 4.18, "binding_within_the_cluster_lifted_off_and_frozen_eV": 7.28, "binding_of_that_frozen_cluster_to_the_slab_eV": 9.78, "distance_to_its_periodic_image_ang": 4.6, "atoms_from_its_middle_ang": ["Bi -0.04 -1.07 1.03", "Bi 1.61 1.55 -0.14", "Bi -1.86 -3.38 -0.13", "Bi 2.85 -1.23 -0.05", "Bi -3.01 -0.60 -0.25", "Bi 0.46 4.73 -0.45"], "nearest_slab_atoms_ang": ["O -0.12 -0.87 -1.59", "W 1.11 6.11 -2.80", "W -0.70 3.37 -2.75", "W 3.81 -1.68 -2.78", "W 2.89 0.93 -2.70", "O 5.29 -0.80 -1.62", "O -2.21 4.28 -1.61", "W -0.74 -4.21 -2.77", "W 2.00 3.51 -2.72", "W -2.57 0.94 -2.80", "O 0.78 -3.48 -1.59", "W 0.24 0.81 -2.74", "W -1.66 -1.67 -2.76", "W -4.33 -1.78 -2.81", "O -1.16 1.76 -1.57", "W -3.40 -4.36 -2.77", "O -4.73 -3.38 -1.57", "W 1.21 -1.79 -2.75", "O 4.47 1.78 -1.60", "W -1.52 5.96 -2.75", "O 3.54 4.32 -1.57"]}, "heaped": {"shape": "three-dimensional", "raised_atoms": 1, "distances_between_neighbours_ang": [3.01, 3.04, 3.06, 3.09, 3.1, 3.41], "each_atom's_nearest_in_the_slab_ang": ["O 2.91", "W 2.99, O 3.02, W 3.15, O 3.32, O 3.38", "W 2.80, O 2.87, W 2.92, W 2.98", "W 2.99, W 3.33, W 3.35, O 3.37", "W 2.93, O 2.95, W 3.20, W 3.25", "O 2.87, W 2.91, W 2.92, W 3.02, O 3.23"], "heights_over_the_clean_slab's_highest_atom_but_H_ang": [2.84, 1.57, 1.18, 1.64, 1.49, 1.27], "largest_move_of_a_slab_atom_but_H_ang": 0.13, "bader_charge_e": 0.47, "atoms'_Hirshfeld_moments_muB": [0.0, 0.0, 0.0, 0.0, 0.0, 0.0], "moment_of_the_cell_muB": 0.0, "work_function_eV": 4.31, "binding_within_the_cluster_lifted_off_and_frozen_eV": 7.43, "binding_of_that_frozen_cluster_to_the_slab_eV": 9.49, "distance_to_its_periodic_image_ang": 4.6, "atoms_from_its_middle_ang": ["Bi 0.31 -1.31 1.18", "Bi 2.98 -2.23 -0.09", "Bi 0.73 3.77 -0.49", "Bi 2.17 0.72 -0.03", "Bi -2.43 -1.83 -0.17", "Bi -3.76 0.89 -0.40"], "nearest_slab_atoms_ang": ["W 1.34 5.18 -2.83", "O -6.35 0.91 -1.65", "O -1.89 3.42 -1.63", "W -5.01 -0.12 -2.82", "O 0.11 -1.78 -1.69", "W -0.45 2.46 -2.82", "W -2.33 0.00 -2.79", "W -1.41 -2.57 -2.82", "W 2.23 2.60 -2.78", "W 3.13 0.00 -2.77", "W 4.07 -2.59 -2.86", "O 5.54 -1.81 -1.64", "W -3.25 2.59 -2.84", "W 1.46 -2.71 -2.81", "O -0.78 0.83 -1.64", "W -4.06 -2.69 -2.84", "O 3.79 3.43 -1.64", "O 2.84 6.01 -1.64", "W -1.31 5.04 -2.80", "W 0.52 -0.09 -2.83", "O 0.91 -4.39 -1.65"]}}, "lone_adatom": {"binding_against_the_free_atom_eV": {"r²SCAN+rVV10": 3.01, "RPBE": 2.33, "PBEsol": 3.34}, "in_r²SCAN+rVV10": {"each_atom's_nearest_in_the_slab_ang": ["W 2.81, W 2.89, W 2.94, O 2.99"], "heights_over_the_clean_slab's_highest_atom_but_H_ang": [1.17], "largest_move_of_a_slab_atom_but_H_ang": 0.17, "bader_charge_e": 0.08, "atoms'_Hirshfeld_moments_muB": [0.0], "moment_of_the_cell_muB": 0.0, "work_function_eV": 4.89}}, "free_atom's_unpaired_electrons": {"r²SCAN+rVV10": 3.0, "RPBE": 3.0, "PBEsol": 3.0}, "clean_slab_in_r²SCAN+rVV10": {"work_function_eV": 5.13}, "other_runs": "Those of the lone adatom, the clean slab and the other references are in this pair's record of two atoms, and each smaller cluster's in its own.", "notes_on_the_results": {"doubts": ["With 4 Bi a learned potential gave a lower structure that came too near its periodic image, such as an endless chain, so a larger cell may hold a lower and longer shape."]}, "run_times": ["relaxations with a learned potential, and not DFT, 5 runs (78 atoms): 1 to 12 s each on one shared H100.", "search for a cluster's structures on the learned potential PET-MAD-S v1.6.0 (78 atoms): 330 s on 8 vCPUs (Intel Xeon).", "search for a cluster's structures on the learned potential PET-OMat-S v1.0.0 (78 atoms): 479 s on 8 vCPUs (AMD EPYC).", "r²SCAN+rVV10 points of a first look at a cluster, in the DFT code, 10 runs (78 atoms): 10 to 14 s each on one H100.", "r²SCAN+rVV10 points of a first look at a cluster (first steps chosen on PET-OMat-S v1.0.0, corrected to them), in the DFT code, 6 runs (78 atoms): 17 to 23 s each on one H100.", "r²SCAN+rVV10 points of a first look at a cluster (first steps chosen on PET-MAD-S v1.6.0, corrected to them), in the DFT code, 7 runs (78 atoms): 18 to 24 s each on one H100.", "r²SCAN+rVV10 points that relax a cluster (first steps chosen on PET-MAD-S v1.6.0, corrected to them), in the DFT code (78 atoms): 17 s on one H100.", "r²SCAN+rVV10 points that relax a cluster (first steps chosen on PET-OMat-S v1.0.0, corrected to them), in the DFT code, 4 runs (78 atoms): 24 to 40 s each on one H100.", "r²SCAN+rVV10 points that relax a cluster, with the search for lower states (first steps chosen on PET-MAD-S v1.6.0, corrected to them), in the DFT code (78 atoms): 49 s on one H100.", "r²SCAN+rVV10 points that relax a cluster, with the search for lower states, in the DFT code, 2 runs (78 atoms): 48 to 80 s each on one H100.", "r²SCAN+rVV10 points that relax a cluster, with the search for lower states (first steps chosen on PET-OMat-S v1.0.0, corrected to them), in the DFT code (78 atoms): 68 s on one H100.", "RPBE points that relax a cluster, with the search for lower states (first steps chosen on PET-MAD-S v1.6.0, corrected to them), in the DFT code (78 atoms): 35 s on one H100.", "PBEsol points that relax a cluster, with the search for lower states (first steps chosen on PET-MAD-S v1.6.0, corrected to them), in the DFT code (78 atoms): 38 s on one H100.", "r²SCAN+rVV10 single points of a cluster lifted off its slab, with the search for lower states, in the DFT code, 2 runs (6 atoms): 17 to 26 s each on one H100.", "RPBE points that relax a cluster, with the search for lower states (first steps chosen on PET-OMat-S v1.0.0, corrected to them), in the DFT code (78 atoms): 39 s on one H100.", "PBEsol points that relax a cluster, with the search for lower states (first steps chosen on PET-OMat-S v1.0.0, corrected to them), in the DFT code (78 atoms): 52 s on one H100."]}